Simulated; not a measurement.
{"formula": "SrAu2F12", "space_group": "P-4m2", "property": "surface energy and band edges", "of": {"face": "(1 0 3)", "terminations": ["half a plane of F, with half a plane of F at 1.36 Å, Au at 1.78 Å, 2 F at 2.08 Å, SrF2 (out of SrF4) at 2.33 Å, 4 F at 3.42 Å, half a plane of F at 3.59 Å and Au at 3.82 Å beneath it as cut", "half a plane of F, with 2 F (out of SrF4) at 1.41 Å, Au at 1.78 Å, 2 F at 2.08 Å, half a plane of F at 2.26 Å, SrF4 at 3.41 Å, half a plane of F at 3.59 Å and Au at 3.82 Å beneath it as cut"]}, "method": {"name": "r²SCAN+rVV10 on a slab", "program": "dft"}, "notes": ["The cut isn't flat, but goes round some atoms.", "The cut breaks 2.5 Sr–F (2.61 to 3.05 Å) bonds per nm², for the two new faces together.", "The slab's two sides differ, so its energy and stress are their means, and any pair of numbers is in the order of the terminations.", "The slab is bare and stoichiometric. A learned potential (PET-OMat) chose its cut.", "The values leave out spin–orbit coupling.", "The remaining notes are on the crystal's structure and ground state.", "In our tests on compounds of Rh, Ir, Pd, Pt or Au with oxygen or a halogen, the gap in r²SCAN+rVV10 was typically 30 to 50% narrower than HSE06's, which may itself be too wide.", "With spin–orbit coupling a gap in r²SCAN+rVV10 is usually too narrow, so it needn't be nearer the real one than the gap without."], "caution": "Some of these results are doubtful; see the notes after them.", "structure": {"cell": {"a": 6.08, "c": 6.505}, "sites": [["Sr", "1a", 0, 0, 0], ["Au", "2g", 0, 0.5, 0.2587], ["F", "2g", 0, 0.5, 0.549], ["F", "2g", 0, 0.5, 0.9637], ["F", "8l", 0.2087, 0.2647, 0.2491]], "relaxed_in": "r²SCAN+rVV10", "starting_structure": "a guess, made by putting other elements into another crystal's structure, and relaxing or resizing it with learned potentials", "slab": {"atoms": 135, "thickness_A": 18.4, "surface_cell": {"a": 6.08, "b": 19.36, "gamma": 90.0}}}, "values": {"mean_surface_energy_J_per_m2": null, "ionisation_energy_eV": null, "electron_affinity_eV": null}, "ground_state": {"method": "r²SCAN+rVV10", "program": "dft", "energy_above_hull_meV_per_atom": 0, "magnetic_order": "none"}, "notes_on_the_results": {"notes": ["As cut, the slab has an electric field inside, from a polar cut or from charge that passes between its sides, and it wasn't relaxed. Another termination of this face needn't have one. Such a field tilts a slab's levels, and makes its energy depend on its thickness. So its figures are unreliable, and none is given as a value."], "on_the_method": {"known_error": "None applies, since it gives no value."}}, "run_times": {"this_property": ["The learned potential PET-OMat, first guess at the structure, which DFT may not use (15 atoms): 13 s on 4 vCPUs (AMD EPYC).", "The learned potential PET-OMat, screening and relaxations of candidate slabs, 4 runs (at most 128 atoms): from 2.8 min (1 face) to 9.4 min (12 faces) on 16 vCPUs (Intel Xeon), summing to 20 min.", "r²SCAN+rVV10 relaxation in a fixed cell, 2 runs (9 k-points, cell with vacuum): 15 s (45 atoms, 2 steps) and 17 s (30 atoms, 5 steps) on 16 vCPUs (AMD EPYC).", "r²SCAN+rVV10 single point, 6 runs: from 13 s (15 atoms, 4×4×4 k-mesh) to 32 s (30 atoms, 16 k-points, cell with vacuum) on 4 vCPUs (AMD EPYC), summing to 1.9 min.", "r²SCAN+rVV10 single point, 10 runs: from 20 s (45 atoms, 16 k-points, cell with vacuum) to 9.6 min (135 atoms, 27 k-points, cell with vacuum) on 16 vCPUs (AMD EPYC), summing to 24 min.", "r²SCAN+rVV10 single point with band energies (45 atoms, 16 k-points, bands at 10 k-points, cell with vacuum): 25 s on 16 vCPUs (AMD EPYC).", "r²SCAN+rVV10 single point with band energies, 2 runs (15 atoms, bands at 1 k-point): 9 s (32 k-points) and 13 s (54 k-points) on 4 vCPUs (AMD EPYC).", "HSE06 single point with band energies (15 atoms, 54 k-points, bands at 3 k-points): 29 s on 16 vCPUs (AMD EPYC).", "HSE06 single point (30 atoms, 4 k-points, cell with vacuum): 14 s on 16 vCPUs (AMD EPYC).", "Together these used 12 vCPU-hours.", "These runs were for 4 cuts of its faces together."]}}